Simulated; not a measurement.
{"formula": "Pd7Te4", "space_group": "P2_12_12", "property": "plasma frequency and Fermi velocity", "method": {"name": "r²SCAN", "program": "The DFT code and BoltzTraP2 26.3.1", "known_error": "In our tests on 28 metals, its plasma frequencies missed the measured ones by 13% in the median and were mostly too high, most of all in the magnets Fe and FeSn, at 1.7 and 2.6 times the measured."}, "notes": ["BoltzTraP2 interpolated the bands from 595 irreducible k-points. The sums over the Fermi surface are at 300 K, without spin–orbit coupling. The plasma frequency is Drude's, unscreened. All electrons are taken to have one mean free path λ, which isn't calculated. Correlations that make electrons heavier are left out."], "structure": {"cell": {"a": 7.058, "b": 10.518, "c": 5.885}, "sites": [["Pd", "2a", 0, 0, 0.1772], ["Pd", "4c", 0.0845, 0.2301, 0.4848], ["Pd", "4c", 0.135, 0.6311, 0.8316], ["Pd", "4c", 0.1824, 0.4207, 0.1418], ["Te", "2a", 0, 0, 0.6633], ["Te", "2b", 0, 0.5, 0.5004], ["Te", "4c", 0.1825, 0.7768, 0.1776]], "relaxed_in": "r²SCAN", "starting_structure": "a guess, made by putting other elements into another crystal's structure, and relaxing or resizing it with learned potentials"}, "values": {"plasma_frequency_eV": 2.2, "rms_fermi_velocity_1e5_m_per_s": 2.83, "resistivity_times_mean_free_path_1e-16_ohm_m2": 30.8, "lowest_plasma_frequency_eV": 2.08, "highest_plasma_frequency_eV": 2.28, "resistivity_times_mean_free_path_along_best_axis_1e-16_ohm_m2": 29.2, "resistivity_times_mean_free_path_along_worst_axis_1e-16_ohm_m2": 32.6}, "ground_state": {"method": "r²SCAN", "program": "dft", "energy_above_hull_meV_per_atom": 77, "magnetic_order": "none"}, "notes_on_the_results": {"notes": ["The plasma frequency is 2.28 eV along c, 2.22 along a and 2.08 along b, with a root mean square of 2.20. On their own k-mesh, these sums have 0.46 states per eV and atom at the Fermi level.", "The resistivity times λ is 29.2 × 10⁻¹⁶ Ω m² along c, 30.7 along a and 32.6 along b, with a harmonic mean of 30.8."]}, "run_times": {"this_property": ["r²SCAN single point with band energies, 8 runs (22 atoms, 96 k-points): from 30 s (bands at 42 k-points) to 3.8 min (bands at 320 k-points) on 16 vCPUs, summing to 19 min.", "BoltzTraP2, band interpolation and Boltzmann transport, 4 runs (22 atoms, 10 bands): from 4 s (42 irreducible k-points) to 8 s (595 irreducible k-points) on 4 vCPUs (AMD EPYC), summing to 25 s.", "Together these used 5.1 vCPU-hours."]}}